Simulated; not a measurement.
{"material": "Im-3m Fe(110) on F-43m SiC(110)", "family": "metals on semiconductors and insulators", "design": {"substrate": "SiC", "film": "Fe", "fit": 1}, "method": "One abrupt interface between two stoichiometric slabs in vacuum, at 0 K, with the film strained to the substrate. Indices are on the axes of each space group's standard setting. Each crystal was relaxed beforehand in r²SCAN+rVV10 in VASP. The learned potential PET-MAD ranked its faces and endings, and with D3 chose the arrangement, and but for magnetic metals and some other magnets set the film's thinning and inner displacements and each slab's far face, which DFT holds as they are. r²SCAN+rVV10 in our DFT code (PAW, 480 eV, dipole correction) relaxed up to 6 Å on each side of the interface, and the same atoms of each slab alone, for up to three pairs of endings. The values are those of the pair with the highest work of separation less the cost of its two cuts, which is the potential's less what the bare slabs gain in DFT. Band edges are those of the unstrained bulk crystals in HSE06, plus any spin–orbit shift from r²SCAN in VASP, lined up by the atoms' potentials in each slab's middle, and followed to the interface along any field there.", "check_against_measurements": {"summary": "The barriers were compared with published measurements on 249 pairs, whatever face was measured and with a pair's two barriers related by its measured gap, and were 0.45 eV off for electrons and 0.53 for holes (root mean square), with the largest misses on wide gaps. Their differences between two substrates under one metal beat predicting none, though for electrons only narrowly without the gaps of over 5 eV, but those between two metals on one substrate didn't: they were 0.44 eV off against 0.38, though 70% of those measured at 0.2 eV or more had the right sign. The works were compared with those of 62 pairs, mostly from liquid drops on ceramics or glass and then raised by 28% (the median by which the solid metals' calculated surface energies exceed their liquids' measured surface tensions), and were 0.76 J/m² too high on average, most of all on nitrides, SiC and diamond, and their differences were worse than predicting none (1.04 against 0.54 J/m²). The dipole is unchecked. Where two metals' barriers were calculated to differ by 0.65 eV or more, the measured difference was typically a third of that, so a ranking of metals is the calculation's, and may not hold in real contacts. The 25 electron barriers that were calculated at 0.6 eV or less, with 1.5 eV or more for holes, were 0.5 eV too low on average. About a fifth of the library was added after this comparison: most of its magnets, ordered alloys and semimetals, every crystal of over 24 atoms, and those with Pr, Nd or a noble gas. Eleven electron barriers with those metals, seven of them Cr's, were then 0.77 eV off, or 0.43 without Cr on BN, which was 2.2 eV too low. Three more were stopped unfinished.", "properties": {"electron barrier": {"bar": "missed, with an error in a change of substrate of 0.63 eV, against a bar of 0.40 and 1.31 for predicting no change", "least_change_taken_as_resolved": "0.65 eV"}, "hole barrier": {"bar": "missed, with an error in a change of substrate of 0.80 eV, against a bar of 0.40 and 1.71 for predicting no change", "least_change_taken_as_resolved": "0.8 eV"}}, "failed": {"a barrier's change between two metals on one substrate": "an error of 0.44 eV, against a bar of 0.40 and 0.38 for predicting no change", "work of separation": "an error in a change of 1.04 J/m², against a bar of 0.45 and 0.54 for predicting no change"}}, "known_limit": "Against measurements of liquid metals on crystals with a gap, this method's works of separation did worse than predicting no change. They are those of ideal, clean faces, and can be many times the measured ones, above all on diamond, SiC and nitrides. Our DFT code often warns that a k-mesh, which is shifted off Γ, lacks the crystal's symmetry. For 107 bulk crystals with that warning, the HSE06 gaps were within 0.1 eV of VASP's. Its effect on the slabs is untested.", "warnings": ["Nothing tests how far the two crystals would react in time, or whether this interface could be grown. Other faces, endings or oxygen contents can give very different values."], "caution": "Some of these results are doubtful; see the notes after them.", "substrate": {"formula": "SiC", "space_group": "F-43m", "lattice_lengths_A": [4.35, 4.35, 4.35], "face": "(110)", "cells_in_the_ending": 1, "outer_planes_before_relaxing": "SiC, SiC at 1.5 Å", "on_the_relaxed_bare_face": "each element's outermost atom lies at a depth of 0.0 Å for C and 0.2 Å for Si", "hse06_gap_eV": 2.22, "r2scan_rvv10_gap_without_spin_orbit_coupling_eV": 1.68, "spin_orbit_coupling_included": false, "bare_ionisation_energy_eV": 6.72, "bare_electron_affinity_eV": 4.5}, "film": {"formula": "Fe", "space_group": "Im-3m", "lattice_lengths_A": [2.855, 2.855, 2.855], "face": "(110)", "cells_in_the_ending": 1, "outer_planes_before_relaxing": "Fe, Fe at 2.0 Å", "note": "The lattice lengths are the unstrained crystal's, and the bare levels the strained film's.", "bare_work_function_eV": 4.89}, "fit": "9 cells of Fe(110) on 4 of SiC(110), with [1-11] along [1-1-1], in 53.5 Å² and 150 atoms; the film is strained by +1.6% and +1.6% in the plane and −1.7% along its normal", "values": {"electron_barrier_eV": 0.49, "hole_barrier_eV": 1.73, "work_of_separation_J_per_m2": 3.8, "shortest_distance_across_A": 1.95, "interface_dipole_eV": -0.1}, "standard_errors": {}, "definitions": {"electron_barrier_eV": "The substrate's conduction edge less the Fermi level.", "hole_barrier_eV": "The Fermi level less the substrate's valence edge.", "work_of_separation_J_per_m2": "The energy to part the interface into two relaxed slabs, with the film still strained.", "shortest_distance_across_A": "The shortest distance between an atom of the substrate and one of the film.", "interface_dipole_eV": "How far joining raises the film's levels against the substrate's, from where a common vacuum level puts them."}, "search": ["the learned potential PET-MAD, with D3's dispersion, relaxed 32 placings, and has a work of separation of 4.58 J/m² for this one", "SiC ends, before relaxing and in one cell of its face, in SiC, SiC at 1.5 Å", "the potential has no spin, and was given Cr in place of Fe", "in the search, ferromagnetic Fe kept its bulk's structure throughout"], "other_endings": [], "bonding": "shortest distance across 1.95 Å (Fe–C, the film's atom first); contacts within 1.17 times their covalent radii and 0.7 Å of both atoms' shortest: Fe–C 11.2 per nm² at 1.95–2.43 Å, Fe–Si 16.8 per nm² at 2.24–2.84 Å", "structure": {"cell_A": [[6.152, 4.35, 0.0], [-6.152, 4.35, 0.0], [0.0, 0.0, 43.2]], "symbols": "Si C Si C Si C Si C Si C Si C Si C Si C Si C Si C Si C Si C Si C Si C Si C Si C Si C Si C Si C Si C Si C Si C Si C Si C Si C Si C Si C Si C Si C Si C Si C Si C Si C Si C Si C Si C Si C Si C Si C Si C Si C Si C Si C Si C Si C Si C Si C Si C Fe Fe Fe Fe Fe Fe Fe Fe Fe Fe Fe Fe Fe Fe Fe Fe Fe Fe Fe Fe Fe Fe Fe Fe Fe Fe Fe Fe Fe Fe Fe Fe Fe Fe Fe Fe Fe Fe Fe Fe Fe Fe Fe Fe Fe Fe Fe Fe Fe Fe Fe Fe Fe Fe", "substrate_atoms": 96, "positions_from_the_learned_potential_A": [[-1.54, 6.3, 7.47], [-3.08, 5.48, 7.24], [-3.08, 4.35, 8.71], [4.61, 3.29, 8.74], [-1.54, 6.52, 10.31], [-3.08, 5.43, 10.29], [-3.08, 4.35, 11.83], [4.61, 3.27, 11.83], [-1.54, 6.53, 13.37], [-3.08, 5.44, 13.37], [-3.08, 4.35, 14.91], [4.61, 3.26, 14.91], [-1.54, 6.53, 16.44], [-3.08, 5.44, 16.44], [-3.08, 4.35, 17.98], [-1.54, 7.61, 17.98], [-1.54, 6.52, 19.5], [-3.08, 5.43, 19.51], [-3.09, 4.33, 21.01], [4.61, 3.26, 21.03], [-1.52, 6.47, 22.53], [-3.08, 5.44, 22.5], [-3.13, 4.49, 24.04], [-1.57, 7.51, 23.98], [1.53, 1.95, 7.47], [-0.0, 1.13, 7.24], [-0.0, 0.0, 8.71], [1.54, 3.29, 8.74], [1.54, 2.17, 10.31], [-0.0, 1.08, 10.29], [-0.0, 0.0, 11.83], [1.54, 3.27, 11.83], [1.54, 2.18, 13.37], [-0.0, 1.09, 13.37], [-6.15, 4.35, 14.91], [1.54, 3.26, 14.91], [1.54, 2.18, 16.44], [0.0, 1.09, 16.44], [-0.0, 8.7, 17.98], [1.54, 3.26, 17.98], [1.54, 2.18, 19.52], [0.0, 1.1, 19.51], [6.14, 4.36, 21.02], [1.55, 3.27, 21.06], [1.53, 2.16, 22.6], [-0.03, 1.13, 22.53], [6.0, 4.31, 23.94], [1.56, 3.15, 24.16], [1.53, 6.3, 7.47], [-0.0, 5.48, 7.24], [-0.0, 4.35, 8.71], [-4.62, 3.29, 8.74], [1.54, 6.52, 10.31], [-0.0, 5.43, 10.29], [-0.0, 4.35, 11.83], [-4.62, 3.27, 11.83], [1.54, 6.53, 13.37], [-0.0, 5.44, 13.37], [0.0, 4.35, 14.91], [1.54, 7.61, 14.91], [1.54, 6.53, 16.44], [0.0, 5.44, 16.44], [-0.0, 4.35, 17.98], [1.54, 7.61, 17.98], [1.53, 6.52, 19.53], [-0.0, 5.44, 19.51], [0.02, 4.34, 21.03], [1.52, 7.61, 21.08], [1.53, 6.56, 22.68], [0.04, 5.43, 22.55], [0.16, 4.39, 24.09], [-4.64, 3.31, 24.28], [-1.54, 1.95, 7.47], [3.07, 5.48, 7.24], [3.08, 4.35, 8.71], [-1.54, 3.29, 8.74], [-1.54, 2.17, 10.31], [3.07, 5.43, 10.29], [3.08, 4.35, 11.83], [-1.54, 3.27, 11.83], [-1.54, 2.18, 13.37], [3.08, 5.44, 13.37], [3.08, 4.35, 14.91], [-1.54, 3.26, 14.91], [-1.54, 2.18, 16.44], [3.08, 5.44, 16.44], [3.08, 4.35, 17.98], [-1.54, 3.26, 17.98], [-1.54, 2.18, 19.53], [3.07, 5.44, 19.52], [3.08, 4.37, 21.06], [-1.54, 3.27, 21.09], [-1.55, 2.24, 22.68], [3.07, 5.49, 22.62], [3.12, 4.25, 24.05], [-1.51, 3.33, 24.34], [-0.2, 6.93, 35.96], [-1.56, 7.41, 33.98], [-0.2, 6.93, 32.0], [-1.56, 7.41, 30.01], [-0.2, 6.93, 28.03], [-1.56, 7.41, 26.05], [-4.3, 4.03, 35.96], [-5.66, 4.51, 33.98], [-4.3, 4.03, 32.0], [-5.66, 4.51, 30.01], [-4.3, 4.03, 28.03], [-5.66, 4.51, 26.05], [-2.25, 5.48, 35.96], [-3.61, 5.96, 33.98], [-2.25, 5.48, 32.0], [-3.61, 5.96, 30.01], [-2.25, 5.48, 28.03], [-3.61, 5.96, 26.05], [2.54, 5.96, 35.96], [1.17, 6.45, 33.98], [2.54, 5.96, 32.0], [1.17, 6.45, 30.01], [2.54, 5.96, 28.03], [1.17, 6.45, 26.05], [-1.56, 3.06, 35.96], [-2.93, 3.55, 33.98], [-1.56, 3.06, 32.0], [-2.93, 3.55, 30.01], [-1.56, 3.06, 28.03], [-2.93, 3.55, 26.05], [0.49, 4.51, 35.96], [-0.88, 5.0, 33.98], [0.49, 4.51, 32.0], [-0.88, 5.0, 30.01], [0.49, 4.51, 28.03], [-0.88, 5.0, 26.05], [3.22, 3.55, 35.96], [1.86, 4.03, 33.98], [3.22, 3.55, 32.0], [1.86, 4.03, 30.01], [3.22, 3.55, 28.03], [1.86, 4.03, 26.05], [-0.88, 0.65, 35.96], [3.91, 5.48, 33.98], [-0.88, 0.65, 32.0], [3.91, 5.48, 30.01], [-0.88, 0.65, 28.03], [3.91, 5.48, 26.05], [1.17, 2.1, 35.96], [-0.2, 2.58, 33.98], [1.17, 2.1, 32.0], [-0.2, 2.58, 30.01], [1.17, 2.1, 28.03], [-0.2, 2.58, 26.05]], "relaxed_positions_A": [[-1.54, 6.3, 7.47], [-3.08, 5.48, 7.24], [-3.08, 4.35, 8.71], [4.61, 3.29, 8.74], [-1.54, 6.52, 10.31], [-3.08, 5.43, 10.29], [-3.08, 4.35, 11.83], [4.61, 3.27, 11.83], [-1.54, 6.53, 13.37], [-3.08, 5.44, 13.37], [-3.08, 4.35, 14.91], [4.61, 3.26, 14.91], [-1.54, 6.53, 16.44], [-3.08, 5.44, 16.44], [-3.08, 4.35, 17.98], [-1.54, 7.61, 17.98], [-1.54, 6.53, 19.51], [-3.07, 5.44, 19.51], [-3.08, 4.34, 21.03], [4.62, 3.26, 21.04], [-1.52, 6.49, 22.56], [-3.08, 5.45, 22.54], [-3.07, 4.4, 24.05], [-1.55, 7.58, 24.0], [1.53, 1.95, 7.47], [-0.0, 1.13, 7.24], [-0.0, 0.0, 8.71], [1.54, 3.29, 8.74], [1.54, 2.17, 10.31], [-0.0, 1.08, 10.29], [-0.0, 0.0, 11.83], [1.54, 3.27, 11.83], [1.54, 2.18, 13.37], [0.0, 1.09, 13.37], [-6.15, 4.35, 14.91], [1.54, 3.26, 14.91], [1.54, 2.18, 16.44], [0.0, 1.09, 16.44], [0.0, 8.7, 17.98], [1.54, 3.26, 17.98], [1.55, 2.18, 19.52], [0.01, 1.09, 19.52], [6.15, 4.36, 21.05], [1.55, 3.26, 21.07], [1.54, 2.16, 22.62], [-0.02, 1.11, 22.58], [6.1, 4.33, 24.06], [1.55, 3.19, 24.15], [1.53, 6.3, 7.47], [-0.0, 5.48, 7.24], [-0.0, 4.35, 8.71], [-4.62, 3.29, 8.74], [1.54, 6.52, 10.31], [-0.0, 5.43, 10.29], [-0.0, 4.35, 11.83], [-4.62, 3.27, 11.83], [1.54, 6.53, 13.37], [0.0, 5.44, 13.37], [0.0, 4.35, 14.91], [1.54, 7.61, 14.91], [1.54, 6.53, 16.44], [0.0, 5.44, 16.44], [0.0, 4.35, 17.98], [1.54, 7.61, 17.98], [1.53, 6.53, 19.53], [-0.0, 5.44, 19.52], [0.01, 4.34, 21.05], [1.53, 7.61, 21.08], [1.54, 6.55, 22.66], [0.03, 5.44, 22.58], [0.07, 4.35, 24.1], [-4.61, 3.3, 24.22], [-1.54, 1.95, 7.47], [3.07, 5.48, 7.24], [3.08, 4.35, 8.71], [-1.54, 3.29, 8.74], [-1.54, 2.17, 10.31], [3.07, 5.43, 10.29], [3.08, 4.35, 11.83], [-1.54, 3.27, 11.83], [-1.54, 2.18, 13.37], [3.08, 5.44, 13.37], [3.08, 4.35, 14.91], [-1.54, 3.26, 14.91], [-1.54, 2.18, 16.44], [3.08, 5.44, 16.44], [3.08, 4.35, 17.98], [-1.54, 3.26, 17.98], [-1.54, 2.18, 19.53], [3.07, 5.44, 19.53], [3.08, 4.36, 21.07], [-1.54, 3.26, 21.08], [-1.54, 2.21, 22.67], [3.08, 5.47, 22.63], [3.08, 4.27, 24.08], [-1.53, 3.31, 24.24], [-0.27, 6.88, 35.96], [-1.64, 7.36, 33.97], [-0.27, 6.88, 31.99], [-1.64, 7.36, 29.99], [-0.27, 6.88, 28.0], [-1.58, 7.42, 25.94], [-4.38, 3.98, 35.96], [-5.74, 4.46, 33.97], [-4.38, 3.98, 31.99], [-5.75, 4.47, 30.02], [-4.34, 3.98, 28.11], [-5.59, 4.46, 26.21], [-2.32, 5.43, 35.96], [-3.69, 5.91, 33.97], [-2.32, 5.43, 31.99], [-3.7, 5.92, 29.99], [-2.34, 5.45, 28.0], [-3.69, 6.0, 25.91], [2.46, 5.91, 35.96], [1.09, 6.4, 33.97], [2.46, 5.91, 31.99], [1.09, 6.4, 30.0], [2.43, 5.91, 28.01], [1.04, 6.38, 25.89], [-1.64, 3.01, 35.96], [-3.01, 3.5, 33.97], [-1.64, 3.01, 31.99], [-2.99, 3.49, 30.03], [-1.63, 3.01, 28.02], [-3.08, 3.45, 26.09], [0.41, 4.46, 35.96], [-0.96, 4.95, 33.97], [0.41, 4.46, 31.99], [-0.96, 4.95, 29.99], [0.37, 4.48, 27.98], [-1.11, 4.98, 26.02], [3.14, 3.5, 35.96], [1.78, 3.98, 33.97], [3.14, 3.5, 31.99], [1.77, 3.99, 29.98], [3.14, 3.51, 28.0], [1.68, 4.04, 26.03], [-0.96, 0.6, 35.96], [3.83, 5.43, 33.97], [-0.96, 0.6, 31.99], [3.82, 5.43, 30.0], [-0.96, 0.6, 28.03], [3.76, 5.44, 26.11], [1.09, 2.05, 35.96], [-0.27, 2.53, 33.97], [1.09, 2.05, 31.99], [-0.27, 2.53, 29.99], [1.1, 2.06, 27.97], [-0.31, 2.43, 25.89]], "largest_force_eV_per_A": 0.072}, "notes_on_the_results": {"warnings": ["Alone, the slab of SiC has states deep in its gap, as a face that isn't fully reconstructed does. Its bare levels, the dipole and the work may therefore be far from a real surface's, and so may the line-up where the crystals hardly bond."]}, "run_times": ["structure search with the learned potential PET-MAD and D3 (150 atoms): 361 s on 16 vCPUs (AMD EPYC).", "r²SCAN+rVV10 potentials and edges of a bulk crystal in our DFT code (2 atoms): 6 s on 16 vCPUs (Intel Xeon).", "HSE06 band edges of a bulk crystal in our DFT code (2 atoms): 8 s on 16 vCPUs (Intel Xeon).", "r²SCAN+rVV10 relaxation of a slab in our DFT code, 3 runs (54 to 150 atoms): 51 to 2,622 s each on 16 vCPUs (Intel Xeon).", "r²SCAN+rVV10 single point of a slab in our DFT code (150 atoms): 730 s on 60 vCPUs (Intel Xeon).", "r²SCAN+rVV10 single point of a slab in our DFT code, 2 runs (54 to 96 atoms): 157 to 173 s each on 16 vCPUs (Intel Xeon)."]}